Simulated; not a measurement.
{"material": "C2/c Nb₂O₅(100) on R-3 MgTiO₃(01-12)", "family": "junctions of semiconductors and insulators", "design": {"substrate": "MgTiO3", "film": "Nb2O5", "fit": 1}, "method": "One abrupt interface between two stoichiometric slabs in vacuum, at 0 K, with the film strained to the substrate. Indices are on the axes of each space group's standard setting. Each crystal was relaxed beforehand in r²SCAN+rVV10 in VASP. The learned potential PET-MAD ranked its faces and endings, and with D3 chose the arrangement, and but for magnetic metals and some other magnets set the film's thinning and inner displacements and each slab's far face, which DFT holds as they are. r²SCAN+rVV10 in our DFT code (PAW, 480 eV, dipole correction) relaxed up to 6 Å on each side of the interface, and the same atoms of each slab alone, for up to three pairs of endings. The values are those of the pair with the highest work of separation less the cost of its two cuts, which is the potential's less what the bare slabs gain in DFT. Band edges are those of the unstrained bulk crystals in HSE06, plus any spin–orbit shift from r²SCAN in VASP, lined up by the atoms' potentials in each slab's middle, and followed to the interface along any field there.", "check_against_measurements": {"summary": "The valence offsets were compared with published measurements on 103 pairs, whatever face was measured, and the conduction offsets on 40, many of them derived from measured gaps. They were 0.91 and 0.93 eV off (root mean square). Half of the valence offsets were within 0.38 eV, but 19 missed by over 1 eV, and the worst by 3.9 eV. Sorted afterwards, those with a face that is said to be made neutral by a partly filled plane, or with a warning of a field, did no better than predicting no change, and those with a gap of over 6 eV were about 1.2 eV off. The work and the dipole are unchecked. About a fifth of the library was added after this comparison: most of its magnets, ordered alloys and semimetals, every crystal of over 24 atoms, and those with Pr, Nd or a noble gas.", "properties": {"valence offset": {"bar": "missed, with a mean error in a change of 0.92 eV, against a bar of 0.35 and 1.76 for predicting no change", "least_change_taken_as_resolved": "0.95 eV"}, "conduction offset": {"bar": "missed, with a mean error in a change of 0.70 eV, against a bar of 0.35 and 1.42 for predicting no change", "least_change_taken_as_resolved": "0.95 eV"}}}, "known_limit": "Our DFT code often warns that a k-mesh, which is shifted off Γ, lacks the crystal's symmetry. For 107 bulk crystals with that warning, the HSE06 gaps were within 0.1 eV of VASP's. Its effect on the slabs is untested.", "warnings": ["Nothing tests how far the two crystals would react in time, or whether this interface could be grown. Other faces, endings or oxygen contents can give very different values."], "caution": "Some of these results are doubtful; see the notes after them.", "substrate": {"formula": "MgTiO3", "space_group": "R-3", "lattice_lengths_A": [5.045, 5.045, 13.805], "face": "(01-12)", "cells_in_the_ending": 1, "outer_planes_before_relaxing": "O₂, MgTi at 0.4 Å, O₂ at 1.2 Å, MgTiO at 2.1 Å", "on_the_relaxed_bare_face": "each element's outermost atom lies at a depth of 0.0 Å for O, 0.4 Å for Mg and 0.5 Å for Ti", "hse06_gap_eV": 5.27, "r2scan_rvv10_gap_without_spin_orbit_coupling_eV": 4.02, "spin_orbit_coupling_included": false, "bare_ionisation_energy_eV": 7.65, "bare_electron_affinity_eV": 2.38}, "film": {"formula": "Nb2O5", "space_group": "C2/c", "lattice_lengths_A": [12.77, 4.868, 5.545], "face": "(100)", "cells_in_the_ending": 1, "outer_planes_before_relaxing": "O₂, Nb₂ at 0.8 Å, O₂ at 1.2 Å, O₂ at 2.5 Å", "on_the_relaxed_bare_face": "each element's outermost atom lies at a depth of 0.0 Å for O and 0.7 Å for Nb", "note": "The lattice lengths are the unstrained crystal's, and the bare levels the strained film's.", "hse06_gap_eV": 4.11, "r2scan_rvv10_gap_without_spin_orbit_coupling_eV": 3.09, "spin_orbit_coupling_included": true, "bare_ionisation_energy_eV": 8.84, "bare_electron_affinity_eV": 4.73}, "fit": "1 cell of Nb₂O₅(100) on 1 of MgTiO₃(01-12), with [010] along [2-1-10], in 27.5 Å² and 92 atoms; the film is strained by +3.6% and −1.8% in the plane and −0.6% along its normal", "values": {"valence_offset_eV": 0.43, "conduction_offset_eV": -0.73, "work_of_separation_J_per_m2": 2.52, "shortest_distance_across_A": 1.91, "interface_dipole_eV": 1.62, "alignment": "straddling (type I), with the lower conduction edge in Nb₂O₅ and the higher valence edge in Nb₂O₅"}, "standard_errors": {}, "definitions": {"valence_offset_eV": "The film's valence edge less the substrate's.", "conduction_offset_eV": "The film's conduction edge less the substrate's.", "work_of_separation_J_per_m2": "The energy to part the interface into two relaxed slabs, with the film still strained.", "shortest_distance_across_A": "The shortest distance between an atom of the substrate and one of the film.", "interface_dipole_eV": "How far joining raises the film's levels against the substrate's, from where a common vacuum level puts them."}, "search": ["the learned potential PET-MAD, with D3's dispersion, relaxed 32 placings, and has a work of separation of 2.48 J/m² for this one", "MgTiO₃ ends, before relaxing and in one cell of its face, in O₂, MgTi at 0.4 Å, O₂ at 1.2 Å, MgTiO at 2.1 Å", "Nb₂O₅ ends, before relaxing and in one cell of its face, in O₂, Nb₂ at 0.8 Å, O₂ at 1.2 Å, O₂ at 2.5 Å"], "other_endings": [], "bonding": "shortest distance across 1.91 Å (O–Ti, the film's atom first); contacts within 1.17 times their covalent radii and 0.7 Å of both atoms' shortest: O–Ti 3.6 per nm² at 1.91 Å, O–Mg 3.6 per nm² at 1.99 Å, Nb–O 7.3 per nm² at 2.05–2.29 Å", "structure": {"cell_A": [[5.045, 0.0, 0.0], [0.0, 5.446, 0.0], [0.0, 0.0, 50.4]], "symbols": "O O Ti Mg O O Mg Ti O O O O Ti Mg O O Mg Ti O O O O Ti Mg O O Mg Ti O O O O Ti Mg O O Mg Ti O O O O Ti Mg O O Mg Ti O O O O Nb Nb O O O O O O Nb Nb O O O O Nb Nb O O O O O O Nb Nb O O O O Nb Nb O O O O O O Nb Nb O O", "substrate_atoms": 50, "positions_from_the_learned_potential_A": [[4.34, 3.89, 7.37], [3.44, 1.09, 7.5], [4.86, 0.08, 7.9], [2.65, 2.95, 7.8], [1.06, 1.64, 8.37], [1.58, 4.52, 8.52], [0.07, 3.15, 9.26], [2.42, 0.56, 9.25], [4.2, 5.25, 9.62], [3.24, 2.48, 9.74], [1.81, 0.66, 11.01], [0.85, 3.35, 11.14], [2.54, 2.6, 11.44], [5.04, 5.29, 11.46], [3.51, 4.0, 12.18], [4.06, 1.43, 12.26], [2.52, 0.13, 12.99], [5.04, 2.84, 12.99], [1.68, 2.08, 13.28], [0.7, 4.78, 13.4], [4.35, 2.99, 14.72], [3.36, 0.24, 14.84], [0.0, 4.92, 15.13], [2.52, 2.19, 15.13], [0.98, 0.89, 15.86], [1.54, 3.77, 15.96], [0.0, 2.47, 16.68], [2.52, 5.18, 16.69], [4.2, 4.41, 16.98], [3.22, 1.67, 17.09], [1.83, 5.33, 18.42], [0.84, 2.58, 18.53], [2.52, 1.81, 18.82], [5.04, 4.52, 18.82], [3.5, 3.21, 19.54], [4.06, 0.66, 19.64], [2.53, 4.8, 20.37], [5.04, 2.06, 20.38], [1.68, 1.31, 20.65], [0.69, 4.0, 20.77], [4.35, 2.2, 22.1], [3.37, 4.89, 22.23], [0.04, 4.14, 22.5], [2.52, 1.41, 22.52], [0.98, 0.12, 23.18], [1.55, 3.02, 23.29], [5.02, 1.67, 24.05], [2.56, 4.42, 24.04], [4.21, 3.63, 24.38], [3.2, 0.84, 24.47], [1.37, 4.14, 43.02], [1.21, 1.42, 43.03], [2.45, 2.78, 42.28], [0.14, 0.06, 42.28], [3.7, 1.22, 42.39], [3.93, 3.94, 42.39], [0.67, 0.09, 40.47], [1.93, 2.81, 40.47], [4.13, 2.02, 39.12], [3.51, 4.74, 39.12], [0.06, 0.57, 38.72], [2.53, 3.29, 38.72], [0.94, 4.13, 37.95], [1.66, 1.41, 37.95], [4.18, 0.37, 36.85], [3.46, 3.1, 36.85], [5.04, 3.94, 36.06], [2.6, 1.22, 36.06], [1.03, 2.53, 35.68], [1.57, 5.26, 35.67], [3.28, 1.71, 34.33], [4.37, 4.43, 34.34], [1.57, 3.61, 32.99], [1.03, 0.88, 33.0], [2.6, 2.19, 32.61], [5.04, 4.92, 32.61], [3.46, 0.32, 31.82], [4.18, 3.04, 31.82], [1.66, 2.0, 30.71], [0.93, 4.73, 30.72], [2.52, 0.12, 29.9], [0.06, 2.85, 29.97], [3.52, 4.12, 29.55], [4.12, 1.41, 29.55], [0.73, 3.36, 28.23], [1.9, 0.58, 28.18], [4.11, 5.21, 26.76], [3.51, 2.52, 26.75], [0.04, 3.72, 26.53], [2.5, 1.05, 26.39], [0.92, 1.9, 25.79], [1.63, 4.58, 25.69]], "relaxed_positions_A": [[4.34, 3.89, 7.37], [3.44, 1.09, 7.5], [4.86, 0.08, 7.9], [2.65, 2.95, 7.8], [1.06, 1.64, 8.37], [1.58, 4.52, 8.52], [0.07, 3.15, 9.26], [2.42, 0.56, 9.25], [4.2, 5.25, 9.62], [3.24, 2.48, 9.74], [1.81, 0.66, 11.01], [0.85, 3.35, 11.14], [2.54, 2.6, 11.44], [5.04, 5.29, 11.46], [3.51, 4.0, 12.18], [4.06, 1.43, 12.26], [2.52, 0.13, 12.99], [5.04, 2.84, 12.99], [1.68, 2.08, 13.28], [0.7, 4.78, 13.4], [4.35, 2.99, 14.72], [3.36, 0.24, 14.84], [0.0, 4.92, 15.13], [2.52, 2.19, 15.13], [0.98, 0.89, 15.86], [1.54, 3.77, 15.96], [0.0, 2.47, 16.68], [2.52, 5.18, 16.69], [4.2, 4.41, 16.98], [3.22, 1.67, 17.09], [1.83, 5.33, 18.42], [0.84, 2.58, 18.53], [2.52, 1.81, 18.82], [5.04, 4.52, 18.82], [3.5, 3.21, 19.55], [4.06, 0.66, 19.65], [2.53, 4.8, 20.38], [5.04, 2.06, 20.38], [1.68, 1.31, 20.66], [0.69, 4.0, 20.78], [4.35, 2.21, 22.1], [3.37, 4.89, 22.24], [0.04, 4.14, 22.51], [2.52, 1.42, 22.53], [0.98, 0.13, 23.2], [1.55, 3.03, 23.3], [5.01, 1.67, 24.05], [2.56, 4.43, 24.05], [4.22, 3.64, 24.41], [3.19, 0.85, 24.49], [1.37, 4.13, 43.03], [1.21, 1.41, 43.03], [2.45, 2.77, 42.29], [0.14, 0.05, 42.29], [3.7, 1.21, 42.39], [3.92, 3.94, 42.39], [0.67, 0.09, 40.48], [1.93, 2.81, 40.48], [4.13, 2.01, 39.12], [3.51, 4.74, 39.13], [0.06, 0.56, 38.73], [2.53, 3.29, 38.73], [0.94, 4.13, 37.96], [1.66, 1.41, 37.96], [4.18, 0.37, 36.85], [3.46, 3.09, 36.85], [5.04, 3.94, 36.07], [2.6, 1.22, 36.06], [1.03, 2.53, 35.68], [1.56, 5.25, 35.68], [3.27, 1.71, 34.34], [4.37, 4.43, 34.34], [1.57, 3.6, 33.0], [1.03, 0.88, 33.0], [2.6, 2.19, 32.62], [5.04, 4.91, 32.62], [3.46, 0.31, 31.83], [4.18, 3.04, 31.83], [1.66, 2.0, 30.72], [0.93, 4.73, 30.72], [2.51, 0.13, 29.91], [0.06, 2.85, 29.97], [3.53, 4.13, 29.56], [4.11, 1.41, 29.55], [0.73, 3.36, 28.24], [1.89, 0.58, 28.19], [4.1, 5.22, 26.76], [3.52, 2.52, 26.76], [0.04, 3.73, 26.53], [2.49, 1.06, 26.4], [0.91, 1.91, 25.79], [1.63, 4.59, 25.71]], "largest_force_eV_per_A": 0.052}, "notes_on_the_results": {"warnings": ["Alone, the slab of Nb₂O₅ has states deep in its gap, as a face that isn't fully reconstructed does. Its bare levels, the dipole and the work may therefore be far from a real surface's, and so may the line-up where the crystals hardly bond."]}, "run_times": ["structure search with the learned potential PET-MAD and D3 (92 atoms): 291 s on 16 vCPUs (AMD EPYC).", "r²SCAN+rVV10 potentials and edges of a bulk crystal in our DFT code, 2 runs (10 to 14 atoms): 5 to 8 s each on 16 vCPUs (AMD EPYC, Intel Xeon).", "HSE06 band edges of a bulk crystal in our DFT code, 2 runs (10 to 14 atoms): 7 to 19 s each on 16 vCPUs (AMD EPYC, Intel Xeon).", "r²SCAN+rVV10 relaxation of a slab in our DFT code, 3 runs (42 to 92 atoms): 56 to 175 s each on 16 vCPUs (AMD EPYC).", "r²SCAN+rVV10 single point of a slab in our DFT code, 3 runs (42 to 92 atoms): 20 to 51 s each on 16 vCPUs (AMD EPYC)."]}